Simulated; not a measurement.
{"material": "Pnnm In₄Se₃(010) on F-43m CdS(100)", "family": "junctions of semiconductors and insulators", "design": {"substrate": "CdS F-43m", "film": "In4Se3", "fit": 1}, "method": "One abrupt interface between two stoichiometric slabs in vacuum, at 0 K, with the film strained to the substrate. Indices are on the axes of each space group's standard setting. Each crystal was relaxed beforehand in r²SCAN+rVV10 in VASP. The learned potential PET-MAD ranked its faces and endings, and with D3 chose the arrangement, and but for magnetic metals and some other magnets set the film's thinning and inner displacements and each slab's far face, which DFT holds as they are. r²SCAN+rVV10 in our DFT code (PAW, 480 eV, dipole correction) relaxed up to 6 Å on each side of the interface, and the same atoms of each slab alone, for up to three pairs of endings. The values are those of the pair with the highest work of separation less the cost of its two cuts, which is the potential's less what the bare slabs gain in DFT. Band edges are those of the unstrained bulk crystals in HSE06, plus any spin–orbit shift from r²SCAN in VASP, lined up by the atoms' potentials in each slab's middle, and followed to the interface along any field there.", "check_against_measurements": {"summary": "The valence offsets were compared with published measurements on 103 pairs, whatever face was measured, and the conduction offsets on 40, many of them derived from measured gaps. They were 0.91 and 0.93 eV off (root mean square). Half of the valence offsets were within 0.38 eV, but 19 missed by over 1 eV, and the worst by 3.9 eV. Sorted afterwards, those with a face that is said to be made neutral by a partly filled plane, or with a warning of a field, did no better than predicting no change, and those with a gap of over 6 eV were about 1.2 eV off. The work and the dipole are unchecked. About a fifth of the library was added after this comparison: most of its magnets, ordered alloys and semimetals, every crystal of over 24 atoms, and those with Pr, Nd or a noble gas.", "properties": {"valence offset": {"bar": "missed, with a mean error in a change of 0.92 eV, against a bar of 0.35 and 1.76 for predicting no change", "least_change_taken_as_resolved": "0.95 eV"}, "conduction offset": {"bar": "missed, with a mean error in a change of 0.70 eV, against a bar of 0.35 and 1.42 for predicting no change", "least_change_taken_as_resolved": "0.95 eV"}}}, "known_limit": "Our DFT code often warns that a k-mesh, which is shifted off Γ, lacks the crystal's symmetry. For 107 bulk crystals with that warning, the HSE06 gaps were within 0.1 eV of VASP's. Its effect on the slabs is untested.", "warnings": ["Only those faces of In₄Se₃ that have small cells were tried, so it may have one of lower energy.", "Nothing tests how far the two crystals would react in time, or whether this interface could be grown. Other faces, endings or oxygen contents can give very different values."], "caution": "Some of these results are doubtful; see the notes after them.", "substrate": {"formula": "CdS", "space_group": "F-43m", "lattice_lengths_A": [5.862, 5.862, 5.862], "face": "(100)", "cells_in_the_ending": 2, "outer_planes_before_relaxing": "Cd, S₂ at 1.5 Å, Cd₂ at 2.9 Å", "on_the_relaxed_bare_face": "each element's outermost atom lies at a depth of 0.0 Å for Cd and 0.2 Å for S", "hse06_gap_eV": 2.11, "r2scan_rvv10_gap_without_spin_orbit_coupling_eV": 1.5, "spin_orbit_coupling_included": true, "bare_ionisation_energy_eV": 6.21, "bare_electron_affinity_eV": 4.1}, "film": {"formula": "In4Se3", "space_group": "Pnnm", "lattice_lengths_A": [12.372, 15.444, 4.085], "face": "(010)", "cells_in_the_ending": 1, "outer_planes_before_relaxing": "InSe, In at 1.7 Å, Se at 2.6 Å", "on_the_relaxed_bare_face": "each element's outermost atom lies at a depth of 0.0 Å for Se and 0.4 Å for In", "note": "The lattice lengths are the unstrained crystal's, and the bare levels the strained film's.", "hse06_gap_eV": 0.62, "r2scan_rvv10_gap_without_spin_orbit_coupling_eV": 0.45, "spin_orbit_coupling_included": true, "bare_ionisation_energy_eV": 4.86, "bare_electron_affinity_eV": 4.24}, "fit": "2 cells of In₄Se₃(010) on 6 of CdS(100), with [001] along [01-1], in 103.1 Å² and 180 atoms; the film is strained by +1.5% and +0.5% in the plane and −1.0% along its normal", "values": {"valence_offset_eV": 1.97, "conduction_offset_eV": 0.48, "work_of_separation_J_per_m2": 0.51, "shortest_distance_across_A": 2.57, "interface_dipole_eV": 0.61, "alignment": "staggered (type II), with the lower conduction edge in CdS and the higher valence edge in In₄Se₃"}, "standard_errors": {"valence_offset_eV": 0.2, "conduction_offset_eV": 0.2, "interface_dipole_eV": 0.2}, "definitions": {"valence_offset_eV": "The film's valence edge less the substrate's.", "conduction_offset_eV": "The film's conduction edge less the substrate's.", "work_of_separation_J_per_m2": "The energy to part the interface into two relaxed slabs, with the film still strained.", "shortest_distance_across_A": "The shortest distance between an atom of the substrate and one of the film.", "interface_dipole_eV": "How far joining raises the film's levels against the substrate's, from where a common vacuum level puts them.", "standard_errors": "Rough allowances for tied endings, a field in a slab, charge in r²SCAN's bands or a semimetal's gap on the k-mesh. They aren't statistical, and leave out the method's own error."}, "search": ["the learned potential PET-MAD, with D3's dispersion, relaxed 32 placings of 2 pairs of endings, and has a work of separation of 0.51 J/m² for this one", "CdS(100) is made neutral by a partly filled outer plane, and ends, before relaxing and in 2 cells of its face, in Cd, S₂ at 1.5 Å, Cd₂ at 2.9 Å", "In₄Se₃ ends, before relaxing and in one cell of its face, in InSe, In at 1.7 Å, Se at 2.6 Å"], "other_endings": ["in the same DFT with CdS ending in S, Cd₂ at 1.5 Å, S₂ at 2.9 Å, which ranks 0.19 J/m² behind: valence offset +2.01 eV, conduction offset +0.52 eV, dipole −0.95 eV and work of separation 0.62 J/m², with a bare ionisation energy of 7.82 eV for CdS and Se–Cd nearest across (its joined cell's furthest atom, of In, moved 3.10 Å; less sure, for charge in r²SCAN's own bands and a rearranged joined cell)"], "bonding": "shortest distance across 2.57 Å (Se–Cd, the film's atom first); contacts within 1.17 times their covalent radii and 0.7 Å of both atoms' shortest: Se–Cd 1.9 per nm² at 2.57–2.74 Å, In–S 3.9 per nm² at 2.61–2.62 Å, In–Cd 1.9 per nm² at 2.72–2.85 Å", "structure": {"cell_A": [[0.0, 8.29, 0.0], [-12.435, -4.145, 0.0], [0.0, 0.0, 61.44]], "symbols": "Cd S S Cd Cd S S Cd Cd S S Cd Cd S S Cd Cd S S Cd Cd S S Cd Cd S S Cd Cd S S Cd Cd S S Cd Cd S S Cd Cd S S Cd Cd S S Cd Cd S S Cd Cd S S Cd Cd S S Cd Cd S S Cd Cd S S Cd Cd S S Cd Cd S S Cd Cd S S Cd Cd S S Cd Cd S S Cd Cd S S Cd Cd S S Cd In Se In Se In In Se Se In In Se In Se In In Se In Se In In Se Se In In Se In Se In In Se In Se In In Se Se In In Se In Se In In Se In Se In In Se Se In In Se In Se In In Se In Se In In Se Se In In Se In Se In In Se In Se In In Se Se In In Se In Se In", "substrate_atoms": 96, "positions_from_the_learned_potential_A": [[-12.43, 4.14, 6.58], [-6.47, 4.14, 6.79], [-10.11, 4.14, 6.78], [-6.22, 2.07, 8.27], [-10.36, 2.07, 8.28], [-8.29, 2.06, 9.76], [-8.29, -2.06, 9.76], [-8.29, 0.0, 11.21], [-8.29, 4.15, 11.21], [-6.22, 4.15, 12.67], [-10.36, 4.15, 12.67], [-10.36, -2.07, 14.14], [-10.36, 2.07, 14.14], [-8.29, 2.07, 15.61], [-8.29, -2.07, 15.61], [0.0, 0.0, 17.07], [-8.29, 4.15, 17.07], [-6.22, 4.15, 18.54], [-10.36, 4.15, 18.54], [-6.22, 2.07, 20.0], [-10.36, 2.07, 20.0], [-8.29, 2.07, 21.47], [-8.29, -2.07, 21.47], [0.0, 0.0, 22.93], [-8.29, 4.15, 22.93], [-6.23, 4.15, 24.42], [-10.34, 4.14, 24.39], [-10.3, -2.07, 25.8], [-10.31, 2.07, 25.8], [-8.24, 2.01, 27.41], [-8.24, -2.01, 27.41], [-9.21, 4.15, 28.4], [-4.14, 4.14, 6.58], [-10.61, -0.0, 6.79], [-1.82, 4.14, 6.78], [-10.36, -2.08, 8.27], [-2.07, 2.07, 8.28], [-12.43, -2.08, 9.76], [-0.0, 6.23, 9.76], [-0.0, 0.0, 11.21], [-0.0, 4.15, 11.21], [-10.36, -0.0, 12.67], [-2.07, 4.15, 12.67], [-2.07, 6.22, 14.14], [-2.07, 2.07, 14.14], [-0.0, 2.07, 15.61], [-0.0, 6.22, 15.61], [-4.15, 4.15, 17.07], [0.0, 4.15, 17.07], [-10.36, 0.0, 18.54], [-2.07, 4.15, 18.54], [-10.36, -2.07, 20.0], [-2.07, 2.07, 20.0], [-0.0, 2.07, 21.47], [-0.0, 6.22, 21.47], [-4.15, 4.15, 22.93], [0.0, 4.15, 22.93], [-10.35, -0.0, 24.39], [-2.07, 4.14, 24.37], [-2.23, 6.18, 25.84], [-2.24, 2.1, 25.84], [-0.02, 2.01, 27.17], [-0.02, 6.26, 27.18], [-12.25, -0.01, 28.59], [-8.29, -0.01, 6.58], [-2.32, -0.0, 6.79], [-5.96, -0.0, 6.78], [-2.07, 6.21, 8.27], [-6.22, 6.22, 8.28], [-4.14, 6.21, 9.76], [-4.15, 2.08, 9.76], [-4.15, 4.15, 11.21], [-4.15, 0.0, 11.21], [-2.07, 0.0, 12.67], [-6.22, 0.0, 12.67], [-6.22, 2.07, 14.14], [-6.22, 6.22, 14.14], [-4.15, 6.22, 15.61], [-4.15, 2.07, 15.61], [-8.29, 0.0, 17.07], [-4.15, 0.0, 17.07], [-2.07, -0.0, 18.54], [-6.22, 0.0, 18.54], [-2.07, 6.22, 20.0], [-6.22, 6.22, 20.0], [-4.15, 6.22, 21.47], [-4.15, 2.07, 21.47], [-8.29, 0.0, 22.93], [-4.15, 0.0, 22.93], [-2.09, -0.01, 24.42], [-6.22, -0.0, 24.44], [-6.09, 2.08, 25.88], [-6.09, 6.21, 25.89], [-4.16, 5.99, 27.46], [-4.16, 2.31, 27.45], [-3.81, 0.0, 27.98], [-4.8, 6.21, 54.48], [-7.67, -2.09, 54.86], [-7.94, 4.13, 53.25], [-5.39, 4.14, 52.21], [-9.33, 4.13, 50.85], [-5.4, 6.21, 50.4], [-1.69, -0.0, 50.39], [-7.96, -2.09, 49.62], [-11.71, 4.14, 49.34], [-2.91, 2.07, 49.12], [-11.54, -2.08, 47.61], [-8.31, 4.07, 47.24], [-5.37, 4.14, 47.26], [-1.66, 2.09, 46.65], [-5.23, 6.21, 45.61], [-1.52, 0.02, 45.0], [-11.02, 4.26, 45.01], [-7.77, -2.05, 44.64], [-3.75, 6.21, 43.26], [-7.65, 4.17, 42.91], [-11.37, -2.08, 42.61], [-5.16, 4.14, 41.99], [-1.43, 2.1, 41.69], [-9.97, 4.12, 41.34], [-1.56, 0.03, 39.96], [-4.81, 6.33, 39.6], [-7.75, -2.05, 39.6], [-11.45, 4.15, 39.0], [-7.88, 4.17, 37.95], [-11.59, -2.07, 37.34], [-2.09, 1.99, 37.35], [-5.33, 4.15, 37.0], [-9.18, 4.15, 35.47], [-5.5, 6.22, 35.28], [-1.61, -0.01, 35.01], [-7.89, -2.07, 34.24], [-11.53, 4.15, 33.93], [-3.06, 2.05, 33.89], [-11.53, -2.06, 32.19], [-1.66, 2.15, 31.53], [-1.79, -0.0, 29.93], [-11.9, 4.14, 28.68], [-4.8, 2.06, 54.48], [-7.67, 2.06, 54.86], [-7.94, -0.01, 53.25], [-5.39, -0.01, 52.21], [-9.33, -0.01, 50.85], [-5.4, 2.06, 50.4], [-1.69, 4.14, 50.39], [-7.96, 2.06, 49.62], [-11.71, -0.0, 49.34], [-2.91, 6.22, 49.12], [-11.54, 2.07, 47.61], [-8.31, -0.08, 47.24], [-5.37, -0.0, 47.26], [-1.66, 6.24, 46.65], [-5.23, 2.07, 45.61], [-1.52, 4.16, 45.0], [-11.02, 0.11, 45.01], [-7.77, 2.09, 44.64], [-3.75, 2.07, 43.26], [-7.65, 0.02, 42.91], [-11.37, 2.07, 42.61], [-5.16, -0.0, 41.99], [-1.43, 6.25, 41.69], [-9.97, -0.03, 41.34], [-1.56, 4.18, 39.96], [-4.81, 2.19, 39.6], [-7.75, 2.1, 39.6], [-11.45, 0.0, 39.0], [-7.88, 0.02, 37.95], [-11.59, 2.08, 37.34], [-2.09, 6.14, 37.35], [-5.33, 0.0, 37.0], [-9.17, 0.0, 35.47], [-5.5, 2.08, 35.28], [-1.63, 4.14, 34.99], [-7.89, 2.08, 34.24], [-11.53, 0.01, 33.95], [-3.06, 6.24, 33.89], [-11.53, 2.07, 32.19], [-1.66, 6.13, 31.53], [-2.06, 4.14, 29.89], [-9.42, 0.0, 28.58]], "relaxed_positions_A": [[-12.43, 4.14, 6.58], [-6.47, 4.14, 6.79], [-10.11, 4.14, 6.78], [-6.22, 2.07, 8.27], [-10.36, 2.07, 8.28], [-8.29, 2.06, 9.76], [-8.29, -2.06, 9.76], [-8.29, 0.0, 11.21], [-8.29, 4.15, 11.21], [-6.22, 4.15, 12.67], [-10.36, 4.15, 12.67], [-10.36, -2.07, 14.14], [-10.36, 2.07, 14.14], [-8.29, 2.07, 15.61], [-8.29, -2.07, 15.61], [0.0, 0.0, 17.07], [-8.29, 4.15, 17.07], [-6.22, 4.15, 18.54], [-10.36, 4.15, 18.54], [-6.22, 2.07, 20.0], [-10.36, 2.07, 20.0], [-8.29, 2.07, 21.47], [-8.29, -2.07, 21.47], [0.0, 0.0, 22.93], [-8.29, 4.15, 22.93], [-6.23, 4.15, 24.41], [-10.34, 4.14, 24.38], [-10.3, -2.07, 25.8], [-10.3, 2.07, 25.8], [-8.26, 2.0, 27.4], [-8.26, -2.0, 27.4], [-9.19, 4.14, 28.41], [-4.14, 4.14, 6.58], [-10.61, -0.0, 6.79], [-1.82, 4.14, 6.78], [-10.36, -2.08, 8.27], [-2.07, 2.07, 8.28], [-12.43, -2.08, 9.76], [-0.0, 6.23, 9.76], [0.0, 0.0, 11.21], [0.0, 4.15, 11.21], [-10.36, 0.0, 12.67], [-2.07, 4.15, 12.67], [-2.07, 6.22, 14.14], [-2.07, 2.07, 14.14], [0.0, 2.07, 15.61], [0.0, 6.22, 15.61], [-4.15, 4.15, 17.07], [0.0, 4.15, 17.07], [-10.36, 0.0, 18.54], [-2.07, 4.15, 18.54], [-10.36, -2.07, 20.0], [-2.07, 2.07, 20.0], [0.0, 2.07, 21.47], [0.0, 6.22, 21.47], [-4.15, 4.15, 22.93], [0.0, 4.15, 22.93], [-10.35, -0.0, 24.37], [-2.07, 4.14, 24.37], [-2.2, 6.18, 25.87], [-2.2, 2.11, 25.87], [0.01, 2.03, 27.19], [0.01, 6.26, 27.19], [-12.3, -0.0, 28.65], [-8.29, -0.01, 6.58], [-2.32, -0.0, 6.79], [-5.96, -0.0, 6.78], [-2.07, 6.21, 8.27], [-6.22, 6.22, 8.28], [-4.14, 6.21, 9.76], [-4.15, 2.08, 9.76], [-4.15, 4.15, 11.21], [-4.15, 0.0, 11.21], [-2.07, 0.0, 12.67], [-6.22, 0.0, 12.67], [-6.22, 2.07, 14.14], [-6.22, 6.22, 14.14], [-4.15, 6.22, 15.61], [-4.15, 2.07, 15.61], [-8.29, 0.0, 17.07], [-4.15, 0.0, 17.07], [-2.07, 0.0, 18.54], [-6.22, 0.0, 18.54], [-2.07, 6.22, 20.0], [-6.22, 6.22, 20.0], [-4.15, 6.22, 21.47], [-4.15, 2.07, 21.47], [-8.29, 0.0, 22.93], [-4.15, 0.0, 22.93], [-2.08, -0.0, 24.42], [-6.23, -0.0, 24.42], [-6.1, 2.07, 25.89], [-6.1, 6.22, 25.89], [-4.16, 5.99, 27.44], [-4.16, 2.3, 27.44], [-3.77, 0.0, 28.04], [-4.86, 6.21, 54.49], [-7.73, -2.09, 54.86], [-7.99, 4.13, 53.26], [-5.44, 4.14, 52.22], [-9.38, 4.13, 50.85], [-5.45, 6.21, 50.41], [-1.74, -0.0, 50.39], [-8.01, -2.09, 49.63], [-11.77, 4.14, 49.34], [-2.96, 2.07, 49.13], [-11.6, -2.08, 47.61], [-8.37, 4.07, 47.24], [-5.43, 4.14, 47.26], [-1.71, 2.09, 46.66], [-5.28, 6.21, 45.61], [-1.57, 0.02, 45.0], [-11.08, 4.26, 45.01], [-7.83, -2.05, 44.65], [-3.81, 6.21, 43.26], [-7.71, 4.17, 42.91], [-11.43, -2.08, 42.62], [-5.21, 4.14, 41.99], [-1.49, 2.1, 41.7], [-10.02, 4.12, 41.35], [-1.62, 0.03, 39.96], [-4.86, 6.33, 39.6], [-7.8, -2.05, 39.6], [-11.5, 4.15, 39.0], [-7.94, 4.17, 37.95], [-11.65, -2.07, 37.35], [-2.15, 1.99, 37.36], [-5.39, 4.15, 37.0], [-9.18, 4.15, 35.44], [-5.53, 6.22, 35.3], [-1.59, -0.01, 35.0], [-7.89, -2.06, 34.19], [-11.54, 4.15, 33.9], [-3.08, 2.04, 33.94], [-11.56, -2.06, 32.14], [-1.71, 2.17, 31.57], [-1.8, -0.0, 29.94], [-11.89, 4.14, 28.75], [-4.86, 2.06, 54.49], [-7.73, 2.06, 54.86], [-7.99, -0.01, 53.26], [-5.44, -0.01, 52.22], [-9.38, -0.01, 50.85], [-5.45, 2.06, 50.41], [-1.74, 4.14, 50.39], [-8.01, 2.06, 49.63], [-11.77, -0.0, 49.34], [-2.96, 6.22, 49.13], [-11.6, 2.07, 47.61], [-8.37, -0.08, 47.24], [-5.43, -0.01, 47.26], [-1.71, 6.24, 46.66], [-5.28, 2.07, 45.61], [-1.57, 4.16, 45.0], [-11.08, 0.11, 45.01], [-7.83, 2.09, 44.65], [-3.81, 2.07, 43.26], [-7.71, 0.02, 42.91], [-11.43, 2.07, 42.62], [-5.21, -0.0, 41.99], [-1.49, 6.25, 41.7], [-10.02, -0.03, 41.35], [-1.62, 4.18, 39.96], [-4.86, 2.19, 39.6], [-7.8, 2.1, 39.6], [-11.5, 0.0, 39.0], [-7.94, 0.02, 37.95], [-11.65, 2.08, 37.35], [-2.15, 6.14, 37.36], [-5.39, 0.0, 37.0], [-9.17, 0.01, 35.44], [-5.53, 2.08, 35.3], [-1.61, 4.14, 34.98], [-7.89, 2.08, 34.19], [-11.53, 0.0, 33.92], [-3.08, 6.24, 33.94], [-11.56, 2.06, 32.14], [-1.71, 6.12, 31.57], [-2.11, 4.14, 29.89], [-9.44, -0.0, 28.6]], "largest_force_eV_per_A": 0.027}, "notes_on_the_results": {"warnings": ["CdS's bare levels, and so the dipole, are those of its partly filled plane, and may be far from a real surface's. So may the line-up, where the crystals hardly bond.", "In r²SCAN's narrower gaps the two crystals' bands overlap, so charge that passes between them may make the offsets too small.", "The joined cell has rearranged, moving an atom of In in In₄Se₃ by 2.0 Å, and another search could end elsewhere.", "The crystals have begun to react or mix, and the values include that. These atoms have lost at least half of their shortest bonds to their own crystal, and are bonded to the other: 2 In of In₄Se₃ (from Se to S).", "Alone, the slab of CdS has rearranged, moving an atom of Cd by 1.2 Å. Its bare levels are that slab's, and the work is measured against it."]}, "run_times": ["structure search with the learned potential PET-MAD and D3 (180 atoms): 373 s on 16 vCPUs (AMD EPYC).", "r²SCAN+rVV10 potentials and edges of a bulk crystal in our DFT code, 2 runs (2 to 28 atoms): 11 to 13 s each on 16 vCPUs (AMD EPYC, Intel Xeon).", "HSE06 band edges of a bulk crystal in our DFT code (2 atoms): 7 s on 16 vCPUs (Intel Xeon).", "HSE06 band edges of a bulk crystal in our DFT code (28 atoms): 13 s on 60 vCPUs (AMD EPYC).", "r²SCAN+rVV10 relaxation of a slab in our DFT code, 5 runs (84 to 180 atoms): 97 to 939 s each on 16 vCPUs (Intel Xeon).", "r²SCAN+rVV10 single point of a slab in our DFT code, 4 runs (84 to 180 atoms): 86 to 451 s each on 16 vCPUs (AMD EPYC, Intel Xeon).", "r²SCAN+rVV10 single point of a slab in our DFT code (180 atoms): 234 s on 60 vCPUs (AMD EPYC)."]}